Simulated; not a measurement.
{"series": "Adsorption of the methylaluminium chlorides on GaN(0001), with OH on three in four of the top Ga atoms and H₂O on the rest", "what_changes": "the number of Cl", "about": "These values are gathered from the members' own records, and the series may have further members that aren't given here. A pair of members is compared in the methods that have both. The methods disagree on it if two put it in opposite orders, each by more than any stated margin, and it's otherwise too close to tell if one is within that margin. Signs are counted likewise. A percentage is null where the mean size is within the margin. Agreement between methods doesn't show that they're right.", "quantities": [{"quantity": "adsorption energy, in eV", "methods_and_checks": ["Plane-wave PAW DFT, with one adsorbate in a periodic slab's cell. A learned potential proposed the poses, r²SCAN+rVV10 relaxed the best, and the other functionals took its lowest structure, which they relaxed again on metals and left as it was elsewhere, so another form may be lower in them. Each value is for the lowest structure found in which the adsorbate stays whole, counted from the clean slab and the free adsorbate, and is negative for binding. A member that reacted in every start, or in effect in its lowest structure, is missing. Reactions weren't searched for and no barrier was calculated, so a member with no remark on a lower product may be only metastable too. Members can also differ in their cell, as each one's coverage shows, and unlike surfaces in their slab's thickness and in how fully they're ended."], "members": [{"member": "AlMe3", "note": "1.0 per nm²; Al bonded to the surface's O at 1.91 Å; counted from a metastable form of the clean slab; counted from the monomer, though its vapour can be largely dimers; the search also met a lower product of a reaction, at -1.40 eV in r²SCAN+rVV10; that product may have a partly filled band, so its energy may depend more than usual on the coverage; its class is unchecked against measurements; its own record has a doubt", "r²SCAN+rVV10": -1.35, "rev-vdW-DF2": -1.08, "RPBE-D3": -0.96, "HSE06-D3": -1.37, "ωB97M-V": -1.27}, {"member": "AlMe2Cl", "note": "1.0 per nm²; Al bonded to the surface's O at 1.87 Å, hydrogen-bonded; counted from a metastable form of the clean slab; counted from the monomer, though its vapour can be largely dimers; its class is unchecked against measurements", "r²SCAN+rVV10": -1.75, "rev-vdW-DF2": -1.49, "RPBE-D3": -1.34, "HSE06-D3": -1.8, "ωB97M-V": -1.67}, {"member": "AlCl3", "note": "1.0 per nm²; Al bonded to the surface's O at 1.93 Å, hydrogen-bonded, with 1 O–H bond of the slab opened; counted from a metastable form of the clean slab; counted from the monomer, though its vapour can be largely dimers; its class is unchecked against measurements", "r²SCAN+rVV10": -2.95, "rev-vdW-DF2": -2.54, "RPBE-D3": -2.22, "HSE06-D3": -3.05, "ωB97M-V": -2.93}], "agreement": {"margin": 0.05, "all methods": {"on_each_member's_sign": {"agree": 3, "disagree": 0}, "on_each_pair's_order": {"agree": 3, "disagree": 0}}, "rev-vdW-DF2 against r²SCAN+rVV10": {"on_each_member's_sign": {"agree": 3, "disagree": 0}, "on_each_pair's_order": {"agree": 3, "disagree": 0}, "mean_difference": 0.313, "mean_absolute_difference_as_percent_of_the_mean_size": 15.5, "mean_absolute_difference_in_changes_between_members_as_percent_of_their_mean_size": 9.4}, "RPBE-D3 against r²SCAN+rVV10": {"on_each_member's_sign": {"agree": 3, "disagree": 0}, "on_each_pair's_order": {"agree": 3, "disagree": 0}, "mean_difference": 0.51, "mean_absolute_difference_as_percent_of_the_mean_size": 25.3, "mean_absolute_difference_in_changes_between_members_as_percent_of_their_mean_size": 21.2}, "HSE06-D3 against r²SCAN+rVV10": {"on_each_member's_sign": {"agree": 3, "disagree": 0}, "on_each_pair's_order": {"agree": 3, "disagree": 0}, "mean_difference": -0.0567, "mean_absolute_difference_as_percent_of_the_mean_size": 2.8, "mean_absolute_difference_in_changes_between_members_as_percent_of_their_mean_size": 5.0}, "ωB97M-V against r²SCAN+rVV10": {"on_each_member's_sign": {"agree": 3, "disagree": 0}, "on_each_pair's_order": {"agree": 3, "disagree": 0}, "mean_difference": 0.06, "mean_absolute_difference_as_percent_of_the_mean_size": 3.0, "mean_absolute_difference_in_changes_between_members_as_percent_of_their_mean_size": 3.8}}}]}